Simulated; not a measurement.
{"step": "CH2CHCH2* + O* → CH2CCH2* + OH*", "face": "Cu(111)", "method": "r²SCAN+rVV10 single points in two plane-wave PAW programs, our DFT code and VASP 6.6.1 (at 600 eV, mostly on its GW or hard potentials, with real-space projectors and from a rough start in RPBE), on a saddle and the minima on its two sides, as rev-vdW-DF2 made them from a learned potential's path. They share the slab of 64 atoms, the k-mesh and the smearing. Both values are without spin, so that they can be compared. rev-vdW-DF2 found no moment at the saddle, though r²SCAN may have a lower, magnetic state. The minima needn't be the lowest states of the reactants and products, and a star marks what is adsorbed. This tests the programs, and says nothing of the functional's own error.", "bonded": {"before": "C to 1 Cu (×2); O to 3 Cu", "top": "C to 1 Cu (×3); O to 2 Cu", "after": "C to 1 Cu (×2); C to 3 Cu; O to 2 Cu"}, "top_above_the_minimum_before_it_eV": {"our DFT code": 1.218, "VASP": 1.209, "difference": "0.009 eV, 0.7% of their mean size"}, "top_above_the_minimum_after_it_eV": {"our DFT code": 0.596, "VASP": 0.59, "difference": "0.006 eV, 1.0% of their mean size"}, "run_times": ["r²SCAN+rVV10 single point on a slab in our DFT code, with a search for lower electronic states, 3 runs (73 atoms): 229 to 778 s each on 16 vCPUs (AMD EPYC, Intel Xeon)."]}